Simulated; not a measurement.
{"series": "The ideal strength of 2H crystals in shear on (0 0 0 1) along [2 -1 -1 0]", "what_changes": "the crystal", "about": "These values are gathered from the members' own records, and the series may have further members that aren't given here. A pair of members is compared in the methods that have both. The methods disagree on it if two put it in opposite orders, each by more than any stated margin, and it's otherwise too close to tell if one is within that margin. Signs are counted likewise. A percentage is null where the mean size is within the margin. Agreement between methods doesn't show that they're right.", "quantities": [{"quantity": "the peak stress, in GPa", "methods_and_checks": ["The ideal strength is the first peak of the true stress against the engineering strain, along a path that keeps the cell's periodicity and the symmetry that the load leaves. It is an upper bound for a crystal with no defects, and real ones usually fail far below it. Each functional followed its own path in VASP 6.6.1 (a patched build), but any value of HSE06's is an estimate from a single point. On the cases calculated so far, the main method missed its check against published measurements, most of them taken from abstracts or at second hand: a crystal's lowest limit in shear differed from the stress at an indenter's first pop-in by 38% (1.9 GPa) at the median of 22 crystals, and was the higher in 12, and the order was right in 83% of the pairs whose measurements differ by over 30%. "], "members": [{"member": "2H-MoS2", "r2SCAN+rVV10": 0.65}, {"member": "2H-WS2", "r2SCAN+rVV10": 0.68}, {"member": "2H-WSe2", "r2SCAN+rVV10": 0.68, "rev-vdW-DF2": 0.57, "optB88-vdW": 0.52}]}, {"quantity": "the strain at the peak, in per cent", "methods_and_checks": ["The ideal strength is the first peak of the true stress against the engineering strain, along a path that keeps the cell's periodicity and the symmetry that the load leaves. It is an upper bound for a crystal with no defects, and real ones usually fail far below it. Each functional followed its own path in VASP 6.6.1 (a patched build), but any value of HSE06's is an estimate from a single point. On the cases calculated so far, the main method missed its check against published measurements, most of them taken from abstracts or at second hand: a crystal's lowest limit in shear differed from the stress at an indenter's first pop-in by 38% (1.9 GPa) at the median of 22 crystals, and was the higher in 12, and the order was right in 83% of the pairs whose measurements differ by over 30%. "], "members": [{"member": "2H-MoS2", "r2SCAN+rVV10": 7.0, "rev-vdW-DF2": 7.0, "optB88-vdW": 7.0}, {"member": "2H-WS2", "r2SCAN+rVV10": 7.0, "rev-vdW-DF2": 7.0, "optB88-vdW": 6.5}, {"member": "2H-WSe2", "r2SCAN+rVV10": 7.0, "rev-vdW-DF2": 7.0, "optB88-vdW": 7.0}], "agreement": {"margin": 2.0, "all methods": {"on_each_member's_sign": {"agree": 3, "disagree": 0}, "on_each_pair's_order": {"agree": 0, "disagree": 0, "too_close_to_tell": 3}}, "rev-vdW-DF2 against r2SCAN+rVV10": {"on_each_member's_sign": {"agree": 3, "disagree": 0}, "on_each_pair's_order": {"agree": 0, "disagree": 0, "too_close_to_tell": 3}, "mean_difference": 0.0, "mean_absolute_difference_as_percent_of_the_mean_size": 0.0, "mean_absolute_difference_in_changes_between_members_as_percent_of_their_mean_size": null}, "optB88-vdW against r2SCAN+rVV10": {"on_each_member's_sign": {"agree": 3, "disagree": 0}, "on_each_pair's_order": {"agree": 0, "disagree": 0, "too_close_to_tell": 3}, "mean_difference": -0.167, "mean_absolute_difference_as_percent_of_the_mean_size": 2.4, "mean_absolute_difference_in_changes_between_members_as_percent_of_their_mean_size": null}}}]}